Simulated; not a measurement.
{"subject": "Diffusion of H as an interstitial along the coincidence interface of Al-terminated θ-CuAl2(001) with TiN(001)", "series": ["Interstitials diffusing along the coincidence interface of Al-terminated θ-CuAl2(001) with TiN(001), in which the moving element changes", "Diffusion of H as an interstitial along interfaces of CuAl2 (θ phase), in which the liner or cap changes"], "method": "Plane-wave PAW r²SCAN, at a cutoff of 510 eV, with no spin–orbit coupling, zero-point energy, tunnelling or entropy. The periodic cell has 136 sites and one defect, 8.5 Å from its images. Its size is fixed, as are the atoms at its second interface, 15.1 Å away through the CuAl2 and 8.5 Å on the other side. The perfect crystal's cell has 96 sites, and meshes that are about as dense. A learned potential proposed the defect's forms and the hops between them, some of several atoms at once, from 4.5 Å into the CuAl2, where heights are negative, to 1.0 Å beyond the interface. The guest wasn't tried on the sites of the TiN or inside that, where it may lie lower. An optimiser of ours then relaxed on r²SCAN's forces the forms that might be lowest, and the forms and saddles of the lowest routes, aiming at 0.03 eV/Å, on 5 k-points and with a Gaussian smearing of 0.25 eV. Those runs had no spin. Hops in which atoms pass from site to site in a ring round the cell, or that take an antisite about half its width from the rest of the defect, were left out. Each relaxed hop was traced from end to end, in steps that move no atom by more than about 0.7 Å, so a short one may have no points but its ends and its top. No frequencies were calculated. Each energy is a single point on 35 k-points, with a search for lower electronic states, extrapolated from a smearing of 0.15 eV. There the program solves a few k-points and interpolates to the rest, and the search's trials take a coarser mesh. The other methods are such single points on r²SCAN's deciding structures, on 35 k-points, scaled to their own volume of CuAl2: PBEsol (480 eV, lengths × 1.0011) and RPBE (480 eV, lengths × 1.0199). Lengths, charges and moments are r²SCAN's. A route is a chain of hops that carries H on without end, at least partly along the named direction, and its migration barrier is its highest point over that defect's lowest form. Each migration barrier counts from the lowest state in its own cell, so where the interface binds the mover it can have a higher one than the crystal and still carry more.", "known_errors": "In random cases without a gap, a second search, twice as hard and on another potential, changed the easiest direction's value by 0.03 eV on average (2% of the mean value), and by over 0.1 eV in 4 of 32, and the other direction's by 0.02 eV on average (1% of the mean value), and by over 0.1 eV in 3 of 32. In tests, mostly of metals' grain boundaries, a new search in a cell of about twice the area changed the easiest direction's value by 0.15 eV on average (8% of the mean value), and by over 0.1 eV in 7 of 12, and the other direction's by 0.13 eV on average (6% of the mean value), and by over 0.1 eV in 3 of 11. One ordered boundary or interface at 0 K isn't a real one, which is more disordered and has many routes.", "lab_check": "This sort missed its lab check, of activation energies along wires' interfaces. Differences between liners or caps were off by 0.39 eV, or 128% of their measured size. Real liners and caps are often amorphous, and ours are crystals.", "clean_interface": {"method": "r²SCAN", "surface_cells_of_wire_and_partner": [1, 4], "angle_between_their_shortest_lattice_vectors_deg": 0.0, "wire_strain_percent": 0, "partner_principal_strains_percent": [0.3, 0.3], "wire_thickness_A": 15.1, "partner_thickness_A": 8.5, "wire_atoms_in_a_full_layer": 12, "wire_atoms_added_at_the_interface": 0, "wires_outer_layers": [{"atoms": 8, "spacing_from_the_partners_first_layer_A": 2.02}, {"atoms": 4, "spacing_from_the_partners_first_layer_A": 3.23}], "pairs_across_the_interface": {"Al-N": {"shortest_A": 1.96, "within_2.3_A": {"pairs_per_nm2": 11.1, "mean_A": 1.96}}, "Al-Ti": {"shortest_A": 2.92, "within_3.37_A": {"pairs_per_nm2": 44.4, "mean_A": 2.97}}, "Cu-N": {"shortest_A": 3.82}, "Cu-Ti": {"shortest_A": 3.28, "within_3.5_A": {"pairs_per_nm2": 5.6, "mean_A": 3.28}}}, "work_of_separation_J_m2": 1.68, "work_of_adhesion_against_a_perfect_face_J_m2": 1.68, "work_of_parting_one_layer_within_the_wire_J_m2": 2.53, "found_by": "learned potentials' searches over translations and the number of the wire's formula units, with the lowest forms relaxed in r²SCAN. The orientation and termination were chosen, and the interface was kept sharp."}, "in_the_perfect_crystal": [{"defect": "H as an interstitial", "searched": {"PET-MAD": {"starts": 31, "forms": 3, "paths": 24}, "r²SCAN": {"forms": 1, "paths": 1}}, "forms": [{"form": "A", "H": {"neighbours_A": {"Al": [1.63, 1.63]}, "next_atom_beyond_those_A": 2.8, "Voronoi_volume_A3": 11.4, "Bader_charge_e": -0.94}, "over_the_lowest_form_eV": {"r²SCAN": 0.0}}], "main_hops": [{"hop": 1, "between_forms": ["A", "A"], "atoms_that_move_A": [["H", 2.4]], "H_at_the_top": {"neighbours_A": {"Al": [1.91, 1.91, 1.91, 1.91]}, "next_atom_beyond_those_A": 2.99, "Voronoi_volume_A3": 10.1, "Bader_charge_e": -1.25}, "top_over_its_two_ends_eV": {"r²SCAN": [0.09, 0.09]}, "top_over_the_lowest_form_eV": {"r²SCAN": 0.09}}], "lowest_route_in_any_direction": {"hops_in_a_repeat": 2, "repeat_A": 4.8, "highest_hop": 1, "migration_barrier_eV": {"r²SCAN": 0.09, "PBEsol": 0.01, "RPBE": 0.12}}}], "at_the_interface": [{"defect": "H as an interstitial", "searched": {"PET-MAD": {"starts": 63, "forms": 8, "paths": 186}, "r²SCAN": {"forms": 4, "paths": 4, "further_tops_looked_at": 22}}, "forms": [{"form": "A", "H": {"height_A": -0.83, "neighbours_A": {"Al": [1.87, 2.18], "Ti": [1.88]}, "next_atom_beyond_those_A": 2.68, "Voronoi_volume_A3": 11.8}, "over_the_lowest_form_eV": {"r²SCAN": 0.0}}, {"form": "B", "H": {"height_A": -2.99, "neighbours_A": {"Al": [1.66, 1.66]}, "next_atom_beyond_those_A": 2.86, "Voronoi_volume_A3": 12.4}, "over_the_lowest_form_eV": {"r²SCAN": 0.06}}, {"form": "C", "H": {"height_A": -1.56, "neighbours_A": {"Cu": [1.69], "Al": [1.85, 1.91]}, "next_atom_beyond_those_A": 2.39, "Voronoi_volume_A3": 11.4}, "over_the_lowest_form_eV": {"r²SCAN": 0.87}}], "main_hops": [{"hop": 1, "between_forms": ["C", "A"], "atoms_that_move_A": [["H", 1.52]], "H_at_the_top": {"height_A": -1.39, "neighbours_A": {"Al": [1.81, 1.88], "Cu": [1.83]}, "next_atom_beyond_those_A": 2.52, "Voronoi_volume_A3": 11.6}, "top_over_its_two_ends_eV": {"r²SCAN": [0.0, 0.88]}, "top_over_the_lowest_form_eV": {"r²SCAN": 0.88}}, {"hop": 2, "between_forms": ["C", "C"], "atoms_that_move_A": [["H", 2.29]], "H_at_the_top": {"height_A": -2.49, "neighbours_A": {"Cu": [1.61], "Al": [1.71, 1.73]}, "next_atom_beyond_those_A": 2.71, "Voronoi_volume_A3": 10.4}, "top_over_its_two_ends_eV": {"r²SCAN": [0.25, 0.25]}, "top_over_the_lowest_form_eV": {"r²SCAN": 1.12}}], "lowest_route_along_[010]": {"hops_in_a_repeat": 6, "repeat_A": {"[010]": 6.0, "[-100]": 0.0}, "highest_hop": 2, "migration_barrier_eV": {"r²SCAN": 1.12, "PBEsol": 1.1, "RPBE": 0.99}}, "lowest_route_along_[-100]": {"hops_in_a_repeat": 4, "repeat_A": {"[010]": 0.0, "[-100]": 6.0}, "highest_hop": 2, "migration_barrier_eV": {"r²SCAN": 1.12, "PBEsol": 1.1, "RPBE": 0.99}}}], "result": {"in the perfect crystal": {"migration_barrier_eV": {"r²SCAN": 0.09, "PBEsol": 0.01, "RPBE": 0.12}}, "along [010]": {"migration_barrier_eV": {"r²SCAN": 1.12, "PBEsol": 1.1, "RPBE": 0.99}}, "along [-100]": {"migration_barrier_eV": {"r²SCAN": 1.12, "PBEsol": 1.1, "RPBE": 0.99}}, "segregation_energy_eV_negative_if_bound": {"r²SCAN": -0.47, "PBEsol": -0.5, "RPBE": -0.38}, "easiest_top_over_the_lowest_state_in_the_perfect_crystal_eV": {"r²SCAN": 0.65, "PBEsol": 0.6, "RPBE": 0.61}, "easiest_direction_less_the_perfect_crystal_eV": {"r²SCAN": 1.03, "PBEsol": 1.1, "RPBE": 0.87}, "agreement": "The methods agree on the sign. In r²SCAN, PBEsol and RPBE the migration barrier is higher along the interface. They span 0.23 eV, or 21% of the largest.", "with_the_segregation_energy_counted": {"about": "That difference plus the segregation energy is the change in the activation energy of the flux that this defect carries, while it's dilute and in equilibrium with the perfect crystal. A strongly bound one soon fills its sites, and then gains less. Another defect may carry more.", "easiest_direction_less_the_perfect_crystal_eV": {"r²SCAN": 0.55, "PBEsol": 0.59, "RPBE": 0.49}, "agreement": "The methods agree on the sign. In r²SCAN, PBEsol and RPBE that flux has a higher activation energy along the interface. They span 0.10 eV, or 17% of the largest."}, "log10_rates": {"about": "The common logarithm of (kT/h) exp(−E/kT), per second, with that migration barrier as E. The prefactor is assumed, and entropies and correlation are left out, so it may be off by a few powers of ten. It's for a defect that is already there.", "at_100_C": {"easiest direction": {"r²SCAN": -2.2, "PBEsol": -2.0, "RPBE": -0.5, "spread": 1.7}, "perfect crystal": {"r²SCAN": 11.7, "PBEsol": 12.8, "RPBE": 11.3, "spread": 1.5}}, "at_400_C": {"easiest direction": {"r²SCAN": 4.8, "PBEsol": 4.9, "RPBE": 5.7, "spread": 0.9}, "perfect crystal": {"r²SCAN": 12.5, "PBEsol": 13.1, "RPBE": 12.2, "spread": 0.9}}}}, "structures": {"of": "H as an interstitial, at the interface, relaxed in r²SCAN", "cell_A": [[6.0007, 6.0007, 0.0], [-6.0007, 6.0007, 0.0], [0.0, 0.0, 23.5933]], "interface_at_z_A": 11.8, "symbols": "Cu Cu Al Al Al Al Ti N Ti N Ti N Ti N Cu Cu Al Al Al Al Ti N Ti N Ti N Ti N Cu Cu Al Al Al Al Cu Cu Al Al Al Al Cu Cu Al Al Al Al Cu Cu Al Al Al Al Cu Cu Al Al Al Al Ti N Ti N Ti N Ti N Ti N Ti N Ti N Ti N Ti N Ti N Ti N Ti N Cu Cu Al Al Al Al Cu Cu Al Al Al Al Cu Cu Al Al Al Al Cu Cu Al Al Al Al Cu Cu Al Al Al Al Ti N Ti N Ti N Ti N Ti N Ti N Ti N Ti N Ti N Ti N Ti N Ti N H", "lowest_form_A": [[0.0, 0.0, 21.01], [3.0, 3.0, 21.01], [1.0, 2.01, 22.21], [5.01, 4.0, 22.21], [4.0, 1.0, 22.21], [2.01, 5.01, 22.21], [4.49, 1.49, 19.11], [3.0, 0.0, 19.08], [4.51, 4.49, 19.11], [3.0, 3.0, 19.1], [1.51, 4.51, 19.11], [0.0, 3.0, 19.08], [1.49, 1.51, 19.11], [0.0, 0.0, 19.1], [0.0, 6.0, 21.01], [3.0, 9.0, 21.01], [1.0, 8.01, 22.21], [5.01, 10.0, 22.21], [4.0, 7.0, 22.21], [2.01, 11.01, 22.21], [4.49, 7.49, 19.11], [3.0, 6.0, 19.08], [4.51, 10.49, 19.11], [3.0, 9.0, 19.1], [1.51, 10.51, 19.11], [0.0, 9.0, 19.08], [1.49, 7.51, 19.11], [0.0, 6.0, 19.1], [3.0, 3.0, 23.43], [-0.0, 0.0, 23.43], [3.96, 5.04, 1.03], [2.04, 0.97, 1.03], [0.96, 3.96, 1.03], [5.04, 2.04, 1.03], [-0.0, 0.0, 2.24], [3.0, 3.01, 2.24], [0.96, 2.04, 3.44], [5.03, 3.97, 3.44], [3.96, 0.97, 3.43], [2.03, 5.04, 3.44], [2.99, 3.0, 4.66], [-0.01, 0.0, 4.66], [3.95, 5.04, 5.86], [2.04, 0.96, 5.86], [0.95, 3.97, 5.85], [5.03, 2.04, 5.86], [-0.01, 0.0, 7.08], [3.0, 3.0, 7.09], [0.94, 2.05, 8.2], [5.05, 3.95, 8.21], [3.93, 0.94, 8.23], [2.05, 5.06, 8.2], [2.98, 3.0, 9.59], [-0.01, 0.01, 9.59], [4.27, 4.72, 10.75], [1.63, 1.36, 10.76], [1.38, 4.38, 10.79], [4.89, 1.9, 10.64], [3.0, -0.01, 12.84], [1.49, 4.49, 12.75], [3.03, 2.97, 12.83], [1.5, 1.49, 12.71], [-0.01, 3.0, 12.86], [4.51, 1.51, 12.65], [0.02, -0.04, 12.83], [4.48, 4.51, 12.73], [1.49, 4.49, 14.87], [-0.0, 3.0, 14.9], [1.49, 1.5, 14.85], [-0.0, -0.0, 14.89], [4.5, 1.5, 14.86], [3.0, -0.0, 14.9], [4.48, 4.52, 14.87], [3.0, 3.0, 14.89], [0.0, 3.0, 17.0], [4.5, 1.5, 17.03], [0.01, -0.01, 17.0], [4.5, 4.5, 17.04], [3.0, 0.0, 16.99], [1.5, 4.5, 17.03], [3.0, 2.99, 17.0], [1.5, 1.5, 17.03], [3.0, 9.0, 23.43], [-0.0, 6.0, 23.43], [3.96, 11.04, 1.03], [2.04, 6.97, 1.03], [0.96, 9.96, 1.03], [5.04, 8.04, 1.03], [-0.0, 6.0, 2.24], [3.0, 9.0, 2.24], [0.96, 8.04, 3.43], [5.03, 9.97, 3.44], [3.96, 6.97, 3.43], [2.03, 11.04, 3.43], [2.99, 9.0, 4.66], [-0.01, 6.01, 4.66], [3.94, 11.05, 5.85], [2.03, 6.97, 5.86], [0.95, 9.97, 5.86], [5.03, 8.05, 5.85], [-0.01, 6.01, 7.08], [2.99, 9.01, 7.08], [0.93, 8.06, 8.21], [5.05, 9.95, 8.16], [3.93, 6.94, 8.2], [2.05, 11.07, 8.23], [3.0, 9.0, 9.59], [-0.02, 5.99, 9.59], [4.48, 10.51, 10.77], [1.72, 7.28, 10.75], [1.09, 10.1, 10.64], [4.61, 7.61, 10.79], [2.99, 6.0, 12.87], [1.48, 10.49, 12.65], [2.96, 9.02, 12.83], [1.51, 7.49, 12.73], [-0.0, 9.0, 12.88], [4.5, 7.5, 12.75], [-0.03, 6.04, 12.83], [4.49, 10.51, 12.72], [1.49, 10.5, 14.86], [-0.0, 9.0, 14.91], [1.51, 7.48, 14.87], [-0.0, 6.0, 14.89], [4.5, 7.5, 14.87], [3.0, 6.0, 14.91], [4.5, 10.49, 14.86], [3.0, 9.0, 14.89], [0.0, 9.0, 17.0], [4.5, 7.5, 17.03], [-0.01, 6.0, 17.0], [4.5, 10.5, 17.03], [3.0, 6.0, 17.0], [1.5, 10.5, 17.03], [2.99, 9.01, 17.0], [1.5, 7.5, 17.04], [2.95, 0.04, 10.96]], "top_of_the_easiest_route_A": [[0.0, 0.0, 21.01], [3.0, 3.0, 21.01], [1.0, 2.01, 22.21], [5.01, 4.0, 22.21], [4.0, 1.0, 22.21], [2.01, 5.01, 22.21], [4.49, 1.49, 19.11], [3.0, 0.0, 19.08], [4.51, 4.49, 19.11], [3.0, 3.0, 19.1], [1.51, 4.51, 19.11], [0.0, 3.0, 19.08], [1.49, 1.51, 19.11], [0.0, 0.0, 19.1], [0.0, 6.0, 21.01], [3.0, 9.0, 21.01], [1.0, 8.01, 22.21], [5.01, 10.0, 22.21], [4.0, 7.0, 22.21], [2.01, 11.01, 22.21], [4.49, 7.49, 19.11], [3.0, 6.0, 19.08], [4.51, 10.49, 19.11], [3.0, 9.0, 19.1], [1.51, 10.51, 19.11], [0.0, 9.0, 19.08], [1.49, 7.51, 19.11], [0.0, 6.0, 19.1], [3.0, 3.0, 23.41], [0.0, -0.0, 23.41], [3.96, 5.04, 1.01], [2.05, 0.96, 1.0], [0.96, 3.95, 1.01], [5.05, 2.04, 1.01], [0.01, -0.01, 2.21], [3.01, 3.0, 2.21], [0.98, 2.03, 3.4], [5.06, 3.95, 3.39], [3.98, 0.96, 3.4], [2.05, 5.03, 3.4], [3.01, 2.99, 4.61], [0.02, -0.0, 4.61], [4.01, 5.03, 5.76], [2.06, 0.95, 5.82], [0.95, 3.94, 5.8], [5.06, 2.03, 5.81], [0.02, 0.0, 7.05], [3.02, 2.97, 7.03], [0.94, 2.08, 8.15], [5.07, 3.96, 8.16], [3.95, 0.92, 8.14], [2.27, 5.1, 7.93], [3.02, 2.97, 9.54], [0.0, 0.01, 9.58], [4.4, 4.58, 10.76], [1.52, 1.49, 10.78], [1.49, 4.42, 10.84], [4.52, 1.55, 10.79], [2.99, 0.0, 12.85], [1.49, 4.49, 12.78], [3.0, 3.0, 12.87], [1.49, 1.5, 12.75], [-0.01, 3.0, 12.85], [4.49, 1.5, 12.75], [-0.02, 0.0, 12.85], [4.49, 4.51, 12.74], [1.49, 4.5, 14.88], [-0.01, 3.0, 14.9], [1.49, 1.5, 14.88], [-0.01, 0.0, 14.9], [4.5, 1.5, 14.88], [2.99, 0.0, 14.9], [4.49, 4.51, 14.88], [2.99, 3.0, 14.91], [-0.0, 3.0, 17.01], [4.5, 1.5, 17.04], [-0.0, 0.0, 17.01], [4.5, 4.5, 17.04], [3.0, -0.0, 17.0], [1.5, 4.5, 17.04], [3.0, 3.0, 17.01], [1.5, 1.5, 17.04], [3.0, 9.0, 23.41], [0.0, 6.0, 23.41], [3.96, 11.04, 1.01], [2.05, 6.96, 1.0], [0.96, 9.95, 1.01], [5.05, 8.04, 1.01], [0.01, 5.99, 2.21], [3.01, 9.0, 2.22], [0.97, 8.03, 3.4], [5.05, 9.96, 3.4], [3.97, 6.96, 3.39], [2.05, 11.03, 3.4], [3.01, 8.99, 4.62], [0.01, 6.0, 4.61], [3.97, 11.04, 5.81], [2.06, 6.95, 5.8], [0.97, 9.96, 5.82], [5.05, 8.03, 5.8], [0.03, 6.0, 7.04], [3.0, 9.0, 7.04], [0.94, 8.07, 8.13], [5.02, 9.95, 8.14], [4.01, 7.01, 8.17], [2.06, 11.05, 8.16], [2.98, 8.99, 9.57], [-0.07, 6.04, 9.6], [4.43, 10.54, 10.78], [1.46, 7.55, 10.8], [1.44, 10.46, 10.78], [4.54, 7.56, 10.78], [2.98, 6.0, 12.84], [1.49, 10.51, 12.74], [2.99, 9.01, 12.86], [1.49, 7.51, 12.76], [-0.02, 9.02, 12.85], [4.48, 7.51, 12.74], [-0.01, 6.0, 12.85], [4.49, 10.5, 12.75], [1.49, 10.5, 14.87], [-0.01, 9.0, 14.9], [1.49, 7.5, 14.88], [-0.01, 6.0, 14.9], [4.49, 7.5, 14.87], [2.99, 6.0, 14.9], [4.49, 10.5, 14.88], [2.99, 9.01, 14.9], [-0.0, 9.0, 17.01], [4.5, 7.5, 17.04], [-0.0, 6.0, 17.01], [4.5, 10.5, 17.04], [3.0, 6.0, 17.01], [1.5, 10.5, 17.04], [3.0, 9.0, 17.01], [1.5, 7.5, 17.04], [1.23, 5.13, 9.31]]}, "run_times": ["search for forms and paths on the learned potential PET-MAD (137 atoms): 1,606 s on 16 vCPUs (AMD EPYC).", "r²SCAN relaxations of forms, paths and saddles in the DFT code, 13 runs (137 atoms): 9 to 64 s each on one H100.", "force constants on the learned potential PET-MAD, from which DFT's optimiser starts, 7 runs (137 atoms): 32 to 90 s each on 8 vCPUs (AMD EPYC, Intel Xeon).", "search for forms and paths on the learned potential PET-MAD, 15 runs (97 to 137 atoms): 3 to 749 s each on 8 vCPUs (AMD EPYC, Intel Xeon).", "r²SCAN single point, with a search for lower electronic states, in the DFT code, 5 runs (137 atoms): 38 to 42 s each on one H100.", "PBEsol stresses of the perfect crystal, for its lattice, in the DFT code (6 atoms): 51 s on 16 vCPUs (AMD EPYC).", "PBEsol single point, with a search for lower electronic states, in the DFT code, 2 runs (137 atoms): 23 to 26 s each on one H100.", "RPBE stresses of the perfect crystal, for its lattice, in the DFT code (6 atoms): 49 s on 16 vCPUs (AMD EPYC).", "RPBE single point, with a search for lower electronic states, in the DFT code, 2 runs (137 atoms): 22 to 25 s each on one H100.", "r²SCAN single point, with a search for lower electronic states, in the DFT code (136 atoms): 39 s on one H200.", "PBEsol single point, with a search for lower electronic states, in the DFT code (136 atoms): 20 s on one H200.", "RPBE single point, with a search for lower electronic states, in the DFT code (136 atoms): 23 s on one H200.", "r²SCAN relaxations of forms, paths and saddles in the DFT code, 2 runs (97 atoms): 174 to 926 s each on 8 vCPUs (AMD EPYC, Intel Xeon).", "r²SCAN single point, with a search for lower electronic states, in the DFT code, 3 runs (96 to 97 atoms): 347 to 665 s each on 8 vCPUs (AMD EPYC).", "PBEsol single point, with a search for lower electronic states, in the DFT code, 3 runs (96 to 97 atoms): 184 to 675 s each on 8 vCPUs (AMD EPYC, Intel Xeon).", "RPBE single point, with a search for lower electronic states, in the DFT code, 3 runs (96 to 97 atoms): 164 to 230 s each on 8 vCPUs (AMD EPYC)."]}